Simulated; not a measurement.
{"formula": "Mg(NH3)2I2", "space_group": "C2/m", "property": "effective masses", "method": {"name": "r²SCAN+rVV10 without spin–orbit coupling or phonons, as the bare bands' conductivity masses, averaged over each edge's carriers at 300 K", "program": "The DFT code and BoltzTraP2 26.3.1", "known_error": "In our tests against HSE06 with spin–orbit coupling, r²SCAN's mean masses were 8% off for the electrons of 12 semiconductors and 13% off for the holes of nine, which were mostly too light."}, "notes": ["A carrier's mass is the harmonic mean over directions.", "The distance to the next band is the least at one k-point, among the states within 0.1 eV of the edge.", "Spin–orbit coupling on its heavy atoms can change the masses markedly.", "Coordinates of k are in the reciprocal axes of the conventional cell.", "The remaining notes are on the crystal's structure and ground state.", "The gap in r²SCAN+rVV10 is typically 20 to 30% too narrow, by our tests.", "With spin–orbit coupling a gap in r²SCAN+rVV10 is usually too narrow, so it needn't be nearer the real one than the gap without."], "caution": "Some of these results are doubtful; see the notes after them.", "values": {"electron_mass_mₑ": 0.32, "electron_masses_by_direction_mₑ": {"along b": 0.31, "at 9° from the normal to the ab plane": 0.32, "at 9° from a": 0.33}, "electron_density_of_states_mass_mₑ": 0.31, "effective_density_of_conduction_states_at_300_K_per_cm3": 4.4e+18, "conduction_bottom_at": "Γ", "distance_to_the_next_conduction_band_eV": 0.65, "hole_mass_mₑ": 1.2, "hole_masses_by_direction_mₑ": {"normal to the bc plane": 0.5, "along c": 3.6, "along b": 3.6}, "hole_density_of_states_mass_mₑ": 1.9, "effective_density_of_valence_states_at_300_K_per_cm3": 6.5e+19, "valence_top_at": "zone-boundary point k = (1, 0, −0.5)", "distance_to_the_next_valence_band_eV": 0.14}, "structure": {"cell": {"a": 8.918, "b": 8.704, "c": 4.268, "beta": 90.98}, "sites": [["Mg", "2a", 0, 0, 0], ["N", "4i", 0.2387, 0, 0.0033], ["H", "4i", 0.2838, 0, 0.7857], ["H", "8j", 0.216, 0.4069, 0.8846], ["I", "4h", 0, 0.2393, 0.5]], "relaxed_in": "r²SCAN+rVV10", "starting_structure": "a guess, made by putting other elements into another crystal's structure, and relaxing or resizing it with learned potentials"}, "ground_state": {"method": "r²SCAN+rVV10", "program": "dft", "energy_above_hull_meV_per_atom": 0, "magnetic_order": "none"}, "notes_on_the_results": {"notes": ["With spin–orbit coupling the valence top is at Γ, so the holes' masses may differ from these."]}, "run_times": {"this_property": ["r²SCAN+rVV10 single point with band energies, 5 runs (11 atoms, 54 k-points): from 5 s (bands at 93 k-points) to 8 s (bands at 264 k-points) on 16 vCPUs, summing to 34 s.", "BoltzTraP2, band interpolation and Boltzmann transport (11 atoms, 5 bands, 616 irreducible k-points): 6 s on 4 vCPUs (Intel Xeon).", "Together these used 9.5 vCPU-minutes."]}}